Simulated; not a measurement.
{"formula": "Zr2V2Rh", "space_group": "I4/mmm", "property": "a calculation that gave no result", "of": {"calculation": "a search for hops corrected by DFT", "settings": {"ion": "V", "by": "interstitial", "directions": 1}}, "method": {"name": "a search for hops corrected by DFT, for the crystal as relaxed in r²SCAN", "program": "UPET 0.3.1, and the DFT code"}, "notes": ["The remaining notes are on the crystal's structure and ground state.", "r²SCAN can give a metal moments that are too large, or that the real one lacks, and can choose the wrong order."], "caution": "The crystal's structure or ground state is in some doubt; see the notes after the results.", "structure": {"cell": {"a": 3.267, "c": 16.192}, "sites": [["Zr", "4e", 0, 0, 0.3987], ["V", "4e", 0, 0, 0.2081], ["Rh", "2a", 0, 0, 0]], "relaxed_in": "r²SCAN", "starting_structure": "a guess, made by putting other elements into a known structure and scaling its cell"}, "ground_state": {"method": "r²SCAN", "program": "dft", "energy_above_hull_meV_per_atom": 53, "magnetic_order": "antiferromagnetic"}, "notes_on_the_results": {"notes": ["No barrier is given for interstitial V, since DFT moves the atoms at the two ends of one hop by over a third of its length in all, so one end may have slid into the other. The search ran in the learned potential PET-OMat, in a supercell of 80 atoms that repeats every 9.2 Å, with the crystal's lattice held. The interstitial is neutral, since the crystal is a metal. As the potential relaxes it, without DFT, the interstitial can rest in several forms. Form A is at (0.25, 0.25, 0.25), with 2 V at 2.06 Å, 2 more V at 2.66 Å and 2 Zr at 2.72 Å. Form B, which is 0.03 eV higher, is a pair of V atoms 2.08 Å apart that share one V site. In r²SCAN, with the potential's correction for the cell's size, form A is the lowest, and form B is 0.07 eV higher. Energies are counted from the interstitial's lowest form, and the potential's values, with the same correction for the cell's size, are in brackets. Those values, all of the potential's other figures below and the lengths of the hops come from structures that the potential relaxed and DFT didn't. The interstitial's hops calculated in r²SCAN are one from form B to form B, in which the interstitial only turns in place, 2 atoms moving by 0.78 and 0.78 Å, with its saddle at 0.07 eV (0.03); one from form B to form B, in which 3 atoms move together, by 1.32, 0.87 and 0.80 Å, at 0.07 eV (0.03); one from form A to form B, in which 2 atoms move together, by 1.32 and 0.82 Å, at 0.08 eV (0.03). The potential's own energies, on structures that it relaxed and DFT didn't, give 0.03 eV. Taken as they stand, DFT's give a path along ⟨110⟩ at 0.07 eV, which includes −0.05 eV for the cell's size, from structures that the potential relaxed and DFT didn't. That figure fails a check, so it may be far off, and doesn't count as a value. For such a defect a potential can be much farther from DFT than for a simple ion in a salt. In the supercell the potential has 0.05 eV for the saddle that limits its own easiest path, and on the same structures, with no atom moved, a second potential, MACE-MPA-0, has 0.05 eV.", "The remaining notes are on the crystal's structure and ground state.", "In its magnetic order, a distortion strains the crystal by up to 1.3%, which is averaged out in the structure that is given."]}, "run_times": {"this_calculation": ["The learned potential PET-OMat, relaxations and nudged elastic bands for an interstitial's hops, then single points of the smaller cell in MACE-MPA-0 (81 atoms, at least 8 paths, minima and saddles relaxed again with 321 atoms): 6.5 min on 16 vCPUs (AMD EPYC).", "The learned potential PET-OMat, finite-difference Hessian to precondition DFT's steps, 5 runs (81 atoms): 38 to 63 s each on 4 vCPUs, summing to 4.4 min.", "r²SCAN single point, 23 runs (81 atoms, 75 k-points, spin-polarised): 10 to 26 min each on 16 vCPUs, summing to 6.8 h.", "Together these used 110 vCPU-hours."]}}